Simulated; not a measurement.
{"reaction": "Co(acac)2 + AlCl3 → Co(acac)Cl + Al(acac)Cl2", "what": "Exchange of ligands in the gas: acac on Co changes places with Cl on the Al of AlCl3.", "abbreviations": {"acac": "acetylacetonate, C5H7O2"}, "about": "One reaction of two uncharged molecules in the gas. The first is a precursor for atomic layer or chemical vapour deposition, a fragment of one or the product of its earlier exchanges, and the other a co-reactant, etchant, by-product or radical that it may meet. Such reactions run where doses overlap, and are only analogues of those on a surface. The reaction was listed by rule, so the same pair may react faster in another way, and its molecules may never have been made. Each is taken as a monomer, though some, such as BH3 and many of Al's, dimerise. Formulas show which atoms are joined, and no multiple bonds.", "method": {"program": "PySCF 2.15.1, in Gaussian basis sets with density fitting. Elements beyond Kr have scalar-relativistic core potentials, and lighter ones no relativity.", "search": "The learned potential OrbMol-v2 searched each molecule's shapes, conformers and spins. It sought the path from random guesses with the bonds half made, and by drawing the free molecules together, and followed each saddle down on both sides. Isomers of one complex are taken to interconvert freely.", "structures": "The lowest few forms of each molecule and the lowest path's saddles were relaxed in ωB97X-D3(BJ), in def2-TZVP with def2-SVP on C and H. So were that path's intermediates, and the reactants' complex and the deepest one where the potential binds them by over 34 kJ/mol, in one whole spin. That functional also gave the harmonic vibrations (by finite differences), the dipoles, the Mayer bond orders and the Hirshfeld charges, whose free atoms are spherical, spin-restricted Hartree–Fock ones.", "energies": "Single points on those structures in def2-TZVPD, with no counterpoise correction. ωB97M-V is the main method, and each molecule has the spin that is lowest in it. Open shells are unrestricted, and so is a singlet saddle, pair's complex or molecule with a partly filled d shell, where ωB97X-D3(BJ) finds that lower. Those states were tested for stability only in that functional, from which the others start. The d⁰ molecules of Cr, Ru and Os were tested too, unless a doubt says otherwise, but are taken as open shells only where all four functionals prefer that by 8 kJ/mol or more, since exact exchange favours it. Other singlet molecules are restricted and untested. r²SCAN has no exact exchange, and usually puts barriers too low. Spin–orbit coupling is left out, but for the levels of free O, OH and halogen atoms, which are from separate first-order PBE0 runs in our DFT code.", "thermal_terms": "Ideal gases at 1 bar, of rigid rotors with unscaled harmonic vibrations, each in one conformer. The entropy of modes under about 100 cm⁻¹ is damped by Grimme's formula. All the methods share these terms."}, "known_errors": ["Against measurements on small molecules, ωB97M-V missed three of our five marks. Its reaction enthalpies are off by 7 kJ/mol on average (8%) in 27 cases with no transition metal, which passed, and by 20 (24%) in 14 with one, which missed. Its 16 rates of abstraction are off threefold on average, which passed. Its 12 other rates are off twentyfold, and their changes between like cases by 106%, which missed. The worst are its only two of transition metals: Ti(NMe2)4 with NH3 is ten million times too slow, for no known reason, and Fe(CO)4 with H2, which changes spin, 20,000 times too fast. Its 20 activation energies are off by 7 kJ/mol (42%), which missed. In that order CCSD(T), which lacks that Ti case, is off by 6%, 16%, elevenfold, eightfold and 21%. Four more cases have no calculated rate. Nearly all the rates are of silanes and germanes, and none is of Mo, W, Ru, Rh or Ir, nor of an exchange between centres, a silylation, an addition to an oxo or a transfer of O.", "In 47 random cases with a rate, most of them small, a separate search from other random starts gave one over ten times higher in 1 (2%), by 300,000 times, and over ten times lower in 2.", "DFT refines only the potential's lowest saddle for a stage, unless that fails. "], "molecules": {"Co(acac)2": {"spin": "quartet", "reacting_bonds": ["Co–O 1.95 Å, order 0.48; summed over that group's 2 donor atoms, 0.97"], "charges_e": ["Co +0.43"], "dipole_D": 0.01, "symmetry_number": 4}, "AlCl3": {"spin": "singlet", "reacting_bonds": ["Al–Cl 2.07 Å, order 1.27"], "charges_e": ["Al +0.54"], "dipole_D": 0.0, "symmetry_number": 6}, "Co(acac)Cl": {"spin": "quartet", "reacting_bonds": ["Co–Cl 2.14 Å, order 1.01"], "charges_e": ["Co +0.42"], "dipole_D": 6.41, "symmetry_number": 2}, "Al(acac)Cl2": {"spin": "singlet", "reacting_bonds": ["Al–O 1.80 Å, order 0.78; summed over that group's 2 donor atoms, 1.56"], "charges_e": ["Al +0.47"], "dipole_D": 7.4, "symmetry_number": 2}}, "reaction_enthalpy_at_298_K_kJ_mol": {"ωB97M-V": -101.8, "PW6B95-D3(BJ)": -101.7, "PBE0-D3(BJ)": -100.1, "r²SCAN-D4": -103.3, "range": "3.2 kJ/mol, 3% of their mean size", "signs": "agree"}, "of_which_zero_point_kJ_mol": 2.4, "reaction_entropy_at_298_K_J_mol_K": 12.5, "ωB97M-V_reaction_free_energy_at_1_bar_kJ_mol": {"100 °C": -106.4, "200 °C": -107.6, "300 °C": -108.7, "400 °C": -109.8}, "paths": [{"whole_spin": "quartet", "tries": 200, "path": "The lowest found, which DFT didn't confirm whole, so it has no rate. A lower one may exist.", "stages": [{"no_barrier": "On the potential the free reactants can fall together into an intermediate with both the old and the new bonds with no barrier. ωB97X-D3(BJ) single points at 17 places on that approach, from +4 to -194 kJ/mol over those molecules in their lowest spins, show none over 4 kJ/mol, though one between two of them wouldn't show, and that functional and basis tend to bind more than ωB97M-V does."}, {"no_saddle_in_DFT": "The potential has one between an intermediate with both the old and the new bonds and the products' complex. Its run crashed, or ran out of time or memory."}], "lowest_complexes_found": [{"what": "the products' complex", "enthalpy_over_the_free_reactants_at_298_K_kJ_mol": {"ωB97M-V": -194.7, "PW6B95-D3(BJ)": -194.4, "PBE0-D3(BJ)": -187.9, "r²SCAN-D4": -188.7, "range": "6.8 kJ/mol, 4% of their mean size", "signs": "agree"}, "entropy_at_298_K_J_mol_K": -182.2, "parting": ["Co–O 3.37 Å, order 0.00", "Al–Cl 4.41 Å, order 0.00"], "forming": ["Co–Cl 2.18 Å, order 0.88", "Al–O 1.81 Å, order 0.81; summed over that group's 2 donor atoms, 1.54"], "other_bonds_between_the_two": ["Co–Cl 2.34 Å, order 0.53", "O–Al 1.96 Å, order 0.47"], "charge_on_the_first_reactants_atoms_e": 0.29, "spin_on_them": 2.81}, {"what": "an intermediate with both the old and the new bonds", "enthalpy_over_the_free_reactants_at_298_K_kJ_mol": {"ωB97M-V": -173.2, "PW6B95-D3(BJ)": -171.1, "PBE0-D3(BJ)": -166.4, "r²SCAN-D4": -166.0, "range": "7.2 kJ/mol, 4% of their mean size", "signs": "agree"}, "entropy_at_298_K_J_mol_K": -169.1, "parting": ["Co–O 2.00 Å, order 0.43; summed over that group's 2 donor atoms, 0.59", "Al–Cl 2.18 Å, order 0.87"], "forming": ["Co–Cl 2.44 Å, order 0.42", "Al–O 1.80 Å, order 0.72"], "charge_on_the_first_reactants_atoms_e": 0.2, "spin_on_them": 2.95}, {"what": "the reactants' complex", "enthalpy_over_the_free_reactants_at_298_K_kJ_mol": {"ωB97M-V": -114.5, "PW6B95-D3(BJ)": -104.0, "PBE0-D3(BJ)": -106.3, "r²SCAN-D4": -98.9, "range": "15.6 kJ/mol, 15% of their mean size", "signs": "agree"}, "entropy_at_298_K_J_mol_K": -163.4, "parting": ["Co–O 2.06 Å, order 0.37; summed over that group's 2 donor atoms, 0.69", "Al–Cl 2.18 Å, order 0.90"], "forming": ["Co–Cl 2.47 Å, order 0.38", "Al–O 3.40 Å, order 0.00"], "other_bonds_between_the_two": ["C–Al 2.06 Å, order 0.64"], "charge_on_the_first_reactants_atoms_e": 0.23, "spin_on_them": 2.96}]}], "run_times": ["search over shapes, conformers and spins, with the learned potential OrbMol-v2 (29 atoms): 114 s on 16 vCPUs (Intel Xeon).", "ωB97X-D3(BJ) relaxations and vibrations, and single points in four functionals, in PySCF (29 atoms): 11,269 s on 16 vCPUs (Intel Xeon).", "search over shapes, conformers and spins, with the learned potential OrbMol-v2, 3 runs (4 to 17 atoms): 13 to 44 s each on 4 vCPUs (AMD EPYC, Intel Xeon).", "ωB97X-D3(BJ) relaxations and vibrations, and single points in four functionals, in PySCF (4 atoms): 68 s on 4 vCPUs (AMD EPYC).", "ωB97X-D3(BJ) relaxations and vibrations, and single points in four functionals, in PySCF, 2 runs (16 to 17 atoms): 1,246 to 5,466 s each on 8 vCPUs (AMD EPYC).", "search for a reaction's path, with the learned potential OrbMol-v2, 2 runs (33 atoms): 2,161 to 2,220 s each on 16 vCPUs (AMD EPYC).", "ωB97X-D3(BJ) single points along a path, in PySCF (33 atoms): 14,082 s on 32 vCPUs (AMD EPYC).", "a saddle search in PySCF, with no result as it passed its time limit: 60,004 s on 32 vCPUs (AMD EPYC).", "a saddle search in PySCF, with no result as it passed its time limit: 60,004 s on 60 vCPUs (Intel Xeon).", "ωB97X-D3(BJ) relaxation of a complex, its vibrations, and single points in four functionals, in PySCF, 3 runs (33 atoms): 19,474 to 33,425 s each on 32 vCPUs (AMD EPYC)."]}